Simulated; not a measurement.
{"series": "Guests on sites of Ga at the antiphase boundary on (1 1 0) in zinc-blende GaSb", "what_changes": "the guest", "about": "These values are gathered from the members' own records, and the series may have further members that aren't given here. A pair of members is compared in the methods that have both. The methods disagree on it if two put it in opposite orders, each by more than any stated margin, and it's otherwise too close to tell if one is within that margin. Signs are counted likewise. A percentage is null where the mean size is within the margin. Agreement between methods doesn't show that they're right.", "quantities": [{"quantity": "the segregation energy on the site nearest the fault's middle, in eV", "methods_and_checks": ["Each energy is against a site far from the fault, and is negative where the fault binds the guest. r²SCAN relaxed a member in VASP 6.6.1, with plane waves and PAW, and any other functional is a single point on that structure, scaled to its own volume but for HSE06, which had one k-point and adds r²SCAN's change from that to its mesh. No segregation energy has been checked against a measurement. Any checks and tests that are quoted were made in another program, our DFT code, on like cells. On 33 cases in semiconductors, the two programs' segregation energies differed on average by 0.005 eV (2%) in r²SCAN and 0.004 (2%) in HSE06, and at most by 0.04 of 1.5 eV."], "members": [{"member": "Be on a site of Ga, at a charge of −1", "r2SCAN": 0.196, "HSE06": 0.199, "PBEsol": 0.165}, {"member": "B on a site of Ga, neutral", "r2SCAN": -0.23, "HSE06": -0.225, "PBEsol": -0.194}, {"member": "C on a site of Ga, at a charge of +1", "note": "The two farthest sites differ by 0.033 eV, or 6% of the largest energy near the fault, so the reference is that uncertain.", "r2SCAN": -0.575, "HSE06": -0.584, "PBEsol": -0.503}, {"member": "Mg on a site of Ga, at a charge of −1", "r2SCAN": 0.466, "HSE06": 0.463, "PBEsol": 0.393}, {"member": "Al on a site of Ga, neutral", "r2SCAN": 0.143, "HSE06": 0.135, "PBEsol": 0.127}, {"member": "Si on a site of Ga, at a charge of +1", "r2SCAN": -0.205, "HSE06": -0.213, "PBEsol": -0.173}, {"member": "Ca on a site of Ga, at a charge of −1", "note": "An atom moved by 2.0 Å, so a defect has left the site by which it's listed.", "r2SCAN": 0.5, "HSE06": 0.635, "PBEsol": 0.187}, {"member": "Sc on a site of Ga, neutral", "r2SCAN": 0.542, "HSE06": 0.531, "PBEsol": 0.496}, {"member": "Ti on a site of Ga, at a charge of +1", "r2SCAN": 0.406, "HSE06": 0.325, "PBEsol": 0.431}, {"member": "Zn on a site of Ga, at a charge of −1", "r2SCAN": 0.202, "HSE06": 0.229, "PBEsol": 0.164}, {"member": "Ge on a site of Ga, at a charge of +1", "r2SCAN": -0.267, "HSE06": -0.271, "PBEsol": -0.232}, {"member": "Y on a site of Ga, neutral", "r2SCAN": 0.613, "HSE06": 0.612, "PBEsol": 0.546}, {"member": "Zr on a site of Ga, at a charge of +1", "r2SCAN": 0.469, "HSE06": 0.446, "PBEsol": 0.463}, {"member": "Cd on a site of Ga, at a charge of −1", "r2SCAN": 0.266, "HSE06": 0.281, "PBEsol": 0.21}, {"member": "In on a site of Ga, neutral", "r2SCAN": 0.069, "HSE06": 0.069, "PBEsol": 0.052}, {"member": "Sn on a site of Ga, at a charge of +1", "r2SCAN": -0.184, "HSE06": -0.19, "PBEsol": -0.165}, {"member": "Sb on a site of Ga, neutral", "note": "The two farthest sites differ by 0.026 eV, or 20% of the largest energy near the fault, so the reference is that uncertain.", "r2SCAN": -0.132, "HSE06": -0.204, "PBEsol": -0.157}, {"member": "Tl on a site of Ga, neutral", "r2SCAN": -0.072, "HSE06": -0.067, "PBEsol": -0.065}], "agreement": {"margin": 0.01, "all methods": {"on_each_member's_sign": {"agree": 18, "disagree": 0}, "on_each_pair's_order": {"agree": 141, "disagree": 9, "too_close_to_tell": 3}}, "HSE06 against r2SCAN": {"on_each_member's_sign": {"agree": 18, "disagree": 0}, "on_each_pair's_order": {"agree": 147, "disagree": 3, "too_close_to_tell": 3}, "mean_difference": -0.002, "mean_absolute_difference_as_percent_of_the_mean_size": 7.5, "mean_absolute_difference_in_changes_between_members_as_percent_of_their_mean_size": 10.0}, "PBEsol against r2SCAN": {"on_each_member's_sign": {"agree": 18, "disagree": 0}, "on_each_pair's_order": {"agree": 144, "disagree": 5, "too_close_to_tell": 4}, "mean_difference": -0.0257, "mean_absolute_difference_as_percent_of_the_mean_size": 16.5, "mean_absolute_difference_in_changes_between_members_as_percent_of_their_mean_size": 19.3}}}, {"quantity": "the segregation energy on the next site, 3.3 Å from the fault's middle, in eV", "methods_and_checks": ["Each energy is against a site far from the fault, and is negative where the fault binds the guest. r²SCAN relaxed a member in VASP 6.6.1, with plane waves and PAW, and any other functional is a single point on that structure, scaled to its own volume but for HSE06, which had one k-point and adds r²SCAN's change from that to its mesh. No segregation energy has been checked against a measurement. Any checks and tests that are quoted were made in another program, our DFT code, on like cells. On 33 cases in semiconductors, the two programs' segregation energies differed on average by 0.005 eV (2%) in r²SCAN and 0.004 (2%) in HSE06, and at most by 0.04 of 1.5 eV."], "members": [{"member": "Be on a site of Ga, at a charge of −1", "r2SCAN": -0.014, "HSE06": -0.014, "PBEsol": -0.013}, {"member": "B on a site of Ga, neutral", "r2SCAN": -0.006, "HSE06": -0.002, "PBEsol": 0.0}, {"member": "C on a site of Ga, at a charge of +1", "note": "The two farthest sites differ by 0.033 eV, or 6% of the largest energy near the fault, so the reference is that uncertain.", "r2SCAN": -0.026, "HSE06": -0.019, "PBEsol": -0.018}, {"member": "Mg on a site of Ga, at a charge of −1", "r2SCAN": -0.03, "HSE06": -0.032, "PBEsol": -0.033}, {"member": "Al on a site of Ga, neutral", "r2SCAN": 0.004, "HSE06": 0.003, "PBEsol": 0.003}, {"member": "Si on a site of Ga, at a charge of +1", "r2SCAN": 0.017, "HSE06": 0.019, "PBEsol": 0.017}, {"member": "Ca on a site of Ga, at a charge of −1", "note": "An atom moved by 2.0 Å, so a defect has left the site by which it's listed.", "r2SCAN": -0.068, "HSE06": -0.068, "PBEsol": -0.064}, {"member": "Sc on a site of Ga, neutral", "r2SCAN": -0.035, "HSE06": -0.033, "PBEsol": -0.039}, {"member": "Ti on a site of Ga, at a charge of +1", "r2SCAN": -0.018, "HSE06": -0.015, "PBEsol": -0.018}, {"member": "Zn on a site of Ga, at a charge of −1", "r2SCAN": -0.021, "HSE06": -0.023, "PBEsol": -0.021}, {"member": "Ge on a site of Ga, at a charge of +1", "r2SCAN": 0.011, "HSE06": 0.013, "PBEsol": 0.012}, {"member": "Y on a site of Ga, neutral", "r2SCAN": -0.057, "HSE06": -0.054, "PBEsol": -0.06}, {"member": "Zr on a site of Ga, at a charge of +1", "r2SCAN": -0.025, "HSE06": -0.022, "PBEsol": -0.028}, {"member": "Cd on a site of Ga, at a charge of −1", "r2SCAN": -0.027, "HSE06": -0.03, "PBEsol": -0.028}, {"member": "In on a site of Ga, neutral", "r2SCAN": -0.003, "HSE06": -0.004, "PBEsol": -0.004}, {"member": "Sn on a site of Ga, at a charge of +1", "r2SCAN": 0.015, "HSE06": 0.016, "PBEsol": 0.015}, {"member": "Sb on a site of Ga, neutral", "note": "The two farthest sites differ by 0.026 eV, or 20% of the largest energy near the fault, so the reference is that uncertain.", "r2SCAN": -0.073, "HSE06": -0.073, "PBEsol": -0.072}, {"member": "Tl on a site of Ga, neutral", "r2SCAN": -0.011, "HSE06": -0.011, "PBEsol": -0.01}], "agreement": {"margin": 0.01, "all methods": {"on_each_member's_sign": {"agree": 14, "disagree": 0, "too_close_to_tell": 4}, "on_each_pair's_order": {"agree": 113, "disagree": 0, "too_close_to_tell": 40}}, "HSE06 against r2SCAN": {"on_each_member's_sign": {"agree": 15, "disagree": 0, "too_close_to_tell": 3}, "on_each_pair's_order": {"agree": 114, "disagree": 0, "too_close_to_tell": 39}, "mean_difference": 0.001, "mean_absolute_difference_as_percent_of_the_mean_size": 7.8, "mean_absolute_difference_in_changes_between_members_as_percent_of_their_mean_size": 9.5}, "PBEsol against r2SCAN": {"on_each_member's_sign": {"agree": 14, "disagree": 0, "too_close_to_tell": 4}, "on_each_pair's_order": {"agree": 115, "disagree": 0, "too_close_to_tell": 38}, "mean_difference": 0.000333, "mean_absolute_difference_as_percent_of_the_mean_size": 8.2, "mean_absolute_difference_in_changes_between_members_as_percent_of_their_mean_size": 11.2}}}]}